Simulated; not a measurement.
{"material": "R3m MoS₂(0001) on F-43m GaSb(111)A", "family": "junctions of semiconductors and insulators", "design": {"substrate": "GaSb", "film": "MoS2 R3m", "fit": 1}, "method": "One abrupt interface between two stoichiometric slabs in vacuum, at 0 K, with the film strained to the substrate. Indices are on the axes of each space group's standard setting. Each crystal was relaxed beforehand in r²SCAN+rVV10 in VASP. The learned potential PET-MAD ranked its faces and endings, and with D3 chose the arrangement, and but for magnetic metals and some other magnets set the film's thinning and inner displacements and each slab's far face, which DFT holds as they are. r²SCAN+rVV10 in our DFT code (PAW, 480 eV, dipole correction) relaxed up to 6 Å on each side of the interface, and the same atoms of each slab alone, for up to three pairs of endings. The values are those of the pair with the highest work of separation less the cost of its two cuts, which is the potential's less what the bare slabs gain in DFT. Band edges are those of the unstrained bulk crystals in HSE06, plus any spin–orbit shift from r²SCAN in VASP, lined up by the atoms' potentials in each slab's middle, and followed to the interface along any field there.", "check_against_measurements": {"summary": "The valence offsets were compared with published measurements on 103 pairs, whatever face was measured, and the conduction offsets on 40, many of them derived from measured gaps. They were 0.91 and 0.93 eV off (root mean square). Half of the valence offsets were within 0.38 eV, but 19 missed by over 1 eV, and the worst by 3.9 eV. Sorted afterwards, those with a face that is said to be made neutral by a partly filled plane, or with a warning of a field, did no better than predicting no change, and those with a gap of over 6 eV were about 1.2 eV off. The work and the dipole are unchecked. About a fifth of the library was added after this comparison: most of its magnets, ordered alloys and semimetals, every crystal of over 24 atoms, and those with Pr, Nd or a noble gas.", "properties": {"valence offset": {"bar": "missed, with a mean error in a change of 0.92 eV, against a bar of 0.35 and 1.76 for predicting no change", "least_change_taken_as_resolved": "0.95 eV"}, "conduction offset": {"bar": "missed, with a mean error in a change of 0.70 eV, against a bar of 0.35 and 1.42 for predicting no change", "least_change_taken_as_resolved": "0.95 eV"}}}, "known_limit": "Our DFT code often warns that a k-mesh, which is shifted off Γ, lacks the crystal's symmetry. For 107 bulk crystals with that warning, the HSE06 gaps were within 0.1 eV of VASP's. Its effect on the slabs is untested.", "warnings": ["Nothing tests how far the two crystals would react in time, or whether this interface could be grown. Other faces, endings or oxygen contents can give very different values."], "caution": "Some of these results are doubtful; see the notes after them.", "substrate": {"formula": "GaSb", "space_group": "F-43m", "lattice_lengths_A": [6.11, 6.11, 6.11], "face": "(111)A", "cells_in_the_ending": 4, "outer_planes_before_relaxing": "Ga₃, Sb₄ at 0.9 Å", "on_the_relaxed_bare_face": "each element's outermost atom lies at a depth of 0.0 Å for Ga and 0.0 Å for Sb", "hse06_gap_eV": 0.61, "r2scan_rvv10_gap_without_spin_orbit_coupling_eV": 0.49, "spin_orbit_coupling_included": true, "bare_ionisation_energy_eV": 4.17, "bare_electron_affinity_eV": 3.56}, "film": {"formula": "MoS2", "space_group": "R3m", "lattice_lengths_A": [3.178, 3.178, 18.608], "face": "(0001)", "cells_in_the_ending": 1, "outer_planes_before_relaxing": "S, Mo at 1.6 Å", "on_the_relaxed_bare_face": "each element's outermost atom lies at a depth of 0.0 Å for S and 1.5 Å for Mo", "note": "The lattice lengths are the unstrained crystal's, and the bare levels the strained film's.", "hse06_gap_eV": 1.41, "r2scan_rvv10_gap_without_spin_orbit_coupling_eV": 1.02, "spin_orbit_coupling_included": true, "bare_ionisation_energy_eV": 5.87, "bare_electron_affinity_eV": 4.46}, "fit": "7 cells of MoS₂(0001) on 4 of GaSb(111)A, with [1-540] along [10-1], in 64.7 Å² and 140 atoms; the film is strained by +2.8% and +2.8% in the plane and −1.2% along its normal", "values": {"valence_offset_eV": -0.9, "conduction_offset_eV": -0.11, "work_of_separation_J_per_m2": 0.36, "shortest_distance_across_A": 3.18, "interface_dipole_eV": 0.79, "alignment": "between types I and II, as the two conduction edges are nearly level"}, "standard_errors": {}, "definitions": {"valence_offset_eV": "The film's valence edge less the substrate's.", "conduction_offset_eV": "The film's conduction edge less the substrate's.", "work_of_separation_J_per_m2": "The energy to part the interface into two relaxed slabs, with the film still strained.", "shortest_distance_across_A": "The shortest distance between an atom of the substrate and one of the film.", "interface_dipole_eV": "How far joining raises the film's levels against the substrate's, from where a common vacuum level puts them."}, "search": ["the learned potential PET-MAD, with D3's dispersion, relaxed 32 placings of 2 pairs of endings, and has a work of separation of 0.42 J/m² for this one", "GaSb(111)A is made neutral by a partly filled outer plane, and ends, before relaxing and in 4 cells of its face, in Ga₃, Sb₄ at 0.9 Å", "MoS₂ ends, before relaxing and in one cell of its face, in S, Mo at 1.6 Å"], "other_endings": ["in the same DFT with GaSb ending in Sb, Ga₄ at 2.6 Å, which ranks 0.29 J/m² behind: valence offset −0.60 eV, conduction offset +0.20 eV, dipole +0.63 eV and work of separation 0.20 J/m², with a bare ionisation energy of 4.63 eV for GaSb and S–Sb nearest across (its joined cell's furthest atom, of Sb, moved 2.62 Å; less sure, for a field in a slab, a rearranged joined cell and a rearranged bare slab)"], "bonding": "shortest distance across 3.18 Å (S–Ga, the film's atom first); contacts within 1.17 times their covalent radii and 0.7 Å of both atoms' shortest: none", "structure": {"cell_A": [[8.64, 0.0, 0.0], [-4.32, 7.483, 0.0], [0.0, 0.0, 60.48]], "symbols": "Ga Sb Sb Sb Sb Ga Ga Ga Ga Sb Sb Sb Sb Ga Ga Ga Ga Sb Sb Sb Sb Ga Ga Ga Ga Sb Sb Sb Sb Ga Ga Ga Ga Sb Sb Sb Sb Ga Ga Ga Ga Sb Sb Sb Sb Ga Ga Ga Ga Sb Sb Sb Sb Ga Ga Ga S Mo S S Mo S S Mo S S Mo S S Mo S S Mo S S Mo S S Mo S S Mo S S Mo S S Mo S S Mo S S Mo S S Mo S S Mo S S Mo S S Mo S S Mo S S Mo S S Mo S S Mo S S Mo S S Mo S S Mo S S Mo S S Mo S S Mo S S Mo S", "substrate_atoms": 56, "positions_from_the_learned_potential_A": [[6.5, 1.23, 6.64], [2.17, 6.34, 8.03], [4.43, 2.43, 8.02], [-2.15, 6.23, 7.76], [-0.08, 2.44, 8.03], [-4.19, 7.41, 8.95], [-2.15, 3.88, 8.95], [-0.11, 7.41, 8.95], [2.17, 3.74, 8.6], [-4.31, 7.48, 11.59], [-2.16, 3.75, 11.59], [-0.01, 7.48, 11.59], [2.16, 3.74, 11.41], [2.16, 1.25, 12.42], [-0.0, 4.99, 12.42], [6.48, 1.25, 12.42], [4.32, 4.99, 12.42], [2.16, 1.25, 15.07], [-0.0, 4.99, 15.07], [6.48, 1.25, 15.07], [4.32, 4.99, 15.07], [4.32, 2.49, 15.95], [2.16, 6.24, 15.95], [0.0, 2.49, 15.95], [-2.16, 6.24, 15.95], [4.32, 2.49, 18.59], [2.16, 6.24, 18.59], [0.0, 2.49, 18.59], [-2.16, 6.24, 18.59], [-2.16, 3.74, 19.48], [-0.0, 0.0, 19.48], [2.16, 3.74, 19.48], [4.32, 0.0, 19.48], [-2.16, 3.74, 22.12], [-0.0, 0.0, 22.12], [2.16, 3.74, 22.12], [4.32, 0.0, 22.12], [-0.0, 4.99, 23.0], [2.16, 1.25, 23.0], [4.32, 4.99, 23.0], [6.48, 1.25, 23.0], [-0.01, 4.99, 25.65], [2.15, 1.24, 25.63], [4.3, 5.0, 25.63], [6.48, 1.26, 25.63], [2.14, 6.26, 26.57], [4.31, 2.5, 26.51], [-2.18, 6.23, 26.56], [0.01, 2.5, 26.57], [2.41, 6.48, 29.21], [4.3, 2.5, 29.19], [-2.5, 6.34, 29.2], [0.07, 2.17, 29.21], [-1.98, 3.77, 29.44], [-0.08, 7.28, 29.5], [2.02, 3.92, 29.55], [-0.52, 6.7, 53.84], [0.1, 4.92, 52.31], [-0.52, 6.71, 50.77], [5.04, 0.65, 47.75], [1.33, 6.35, 46.22], [5.04, 0.65, 44.69], [1.34, 6.35, 41.62], [-0.52, 6.71, 40.09], [1.33, 6.35, 38.56], [-0.52, 6.69, 35.54], [0.1, 4.92, 33.99], [-0.5, 6.73, 32.48], [5.03, 5.64, 53.84], [5.65, 3.85, 52.31], [5.03, 5.64, 50.77], [-2.37, 7.06, 47.75], [-1.75, 5.28, 46.22], [-2.37, 7.06, 44.69], [-1.75, 5.28, 41.62], [5.04, 5.64, 40.09], [-1.75, 5.28, 38.56], [5.03, 5.64, 35.56], [5.64, 3.86, 34.04], [5.02, 5.63, 32.5], [-1.14, 3.5, 53.84], [-0.52, 1.72, 52.31], [-1.14, 3.5, 50.77], [0.1, 4.92, 47.75], [0.72, 3.14, 46.22], [0.1, 4.92, 44.69], [0.72, 3.14, 41.62], [-1.13, 3.5, 40.09], [0.72, 3.14, 38.56], [-1.13, 3.5, 35.55], [-0.52, 1.71, 34.02], [-1.17, 3.5, 32.49], [1.95, 4.57, 53.84], [2.56, 2.78, 52.31], [1.95, 4.57, 50.77], [3.19, 5.99, 47.75], [3.8, 4.21, 46.22], [3.19, 5.99, 44.69], [3.8, 4.21, 41.62], [1.95, 4.57, 40.09], [3.8, 4.21, 38.56], [1.94, 4.57, 35.54], [2.56, 2.76, 34.03], [1.96, 4.52, 32.48], [4.42, 2.43, 53.84], [5.03, 0.65, 52.31], [4.41, 2.43, 50.77], [5.66, 3.85, 47.75], [6.27, 2.07, 46.22], [5.65, 3.85, 44.69], [6.27, 2.07, 41.62], [4.42, 2.43, 40.09], [6.27, 2.07, 38.56], [4.42, 2.42, 35.57], [5.05, 0.64, 34.04], [4.42, 2.42, 32.54], [6.89, 0.29, 53.84], [3.18, 5.99, 52.31], [6.88, 0.29, 50.77], [-0.52, 1.72, 47.75], [-4.22, 7.42, 46.22], [-0.52, 1.72, 44.69], [-4.22, 7.42, 41.62], [6.89, 0.29, 40.09], [-4.22, 7.42, 38.56], [6.9, 0.28, 35.56], [3.18, 5.98, 34.01], [6.9, 0.3, 32.5], [1.33, 1.36, 53.84], [-2.37, 7.06, 52.31], [1.33, 1.36, 50.77], [2.57, 2.79, 47.75], [3.19, 1.0, 46.22], [2.57, 2.79, 44.69], [3.19, 1.0, 41.62], [1.33, 1.36, 40.09], [3.19, 1.0, 38.56], [1.33, 1.34, 35.56], [-2.37, 7.05, 34.01], [1.34, 1.34, 32.5]], "relaxed_positions_A": [[6.5, 1.23, 6.64], [2.17, 6.34, 8.03], [4.43, 2.43, 8.02], [-2.15, 6.23, 7.76], [-0.08, 2.44, 8.03], [-4.19, 7.41, 8.95], [-2.15, 3.88, 8.95], [-0.11, 7.41, 8.95], [2.17, 3.74, 8.6], [-4.31, 7.48, 11.59], [-2.16, 3.75, 11.59], [-0.01, 7.48, 11.59], [2.16, 3.74, 11.41], [2.16, 1.25, 12.42], [0.0, 4.99, 12.42], [6.48, 1.25, 12.42], [4.32, 4.99, 12.42], [2.16, 1.25, 15.07], [0.0, 4.99, 15.07], [6.48, 1.25, 15.07], [4.32, 4.99, 15.07], [4.32, 2.49, 15.95], [2.16, 6.24, 15.95], [0.0, 2.49, 15.95], [-2.16, 6.24, 15.95], [4.32, 2.49, 18.59], [2.16, 6.24, 18.59], [0.0, 2.49, 18.59], [-2.16, 6.24, 18.59], [-2.16, 3.74, 19.48], [0.0, 0.0, 19.48], [2.16, 3.74, 19.48], [4.32, 0.0, 19.48], [-2.16, 3.74, 22.12], [0.0, 0.0, 22.12], [2.16, 3.74, 22.12], [4.32, 0.0, 22.12], [0.0, 4.99, 23.0], [2.16, 1.25, 23.0], [4.32, 4.99, 23.0], [6.48, 1.25, 23.0], [-0.02, 5.0, 25.66], [2.15, 1.25, 25.63], [4.3, 5.0, 25.63], [6.49, 1.25, 25.64], [2.15, 6.25, 26.57], [4.32, 2.5, 26.5], [-2.19, 6.24, 26.58], [0.01, 2.5, 26.58], [2.43, 6.42, 29.22], [4.34, 2.48, 29.17], [-2.56, 6.45, 29.24], [0.03, 2.19, 29.24], [-1.99, 3.87, 29.38], [-0.06, 7.26, 29.41], [2.05, 3.85, 29.42], [-0.52, 6.7, 53.9], [0.09, 4.92, 52.37], [-0.53, 6.7, 50.84], [5.04, 0.65, 47.82], [1.33, 6.35, 46.29], [5.03, 0.65, 44.76], [1.33, 6.35, 41.69], [-0.52, 6.7, 40.16], [1.33, 6.35, 38.63], [-0.52, 6.69, 35.58], [0.1, 4.92, 34.05], [-0.51, 6.72, 32.53], [5.03, 5.63, 53.9], [5.65, 3.85, 52.37], [5.03, 5.64, 50.84], [-2.37, 7.06, 47.82], [-1.75, 5.28, 46.29], [-2.37, 7.06, 44.76], [-1.75, 5.28, 41.69], [5.03, 5.64, 40.16], [-1.76, 5.28, 38.63], [5.03, 5.64, 35.59], [5.65, 3.86, 34.08], [5.03, 5.62, 32.54], [-1.14, 3.5, 53.9], [-0.52, 1.71, 52.37], [-1.14, 3.5, 50.84], [0.1, 4.92, 47.82], [0.71, 3.14, 46.29], [0.1, 4.92, 44.76], [0.72, 3.14, 41.69], [-1.14, 3.5, 40.16], [0.71, 3.14, 38.63], [-1.13, 3.5, 35.58], [-0.52, 1.71, 34.06], [-1.16, 3.5, 32.54], [1.94, 4.57, 53.9], [2.56, 2.78, 52.37], [1.94, 4.57, 50.84], [3.18, 5.99, 47.82], [3.8, 4.21, 46.29], [3.18, 5.99, 44.76], [3.8, 4.21, 41.69], [1.95, 4.57, 40.16], [3.8, 4.21, 38.63], [1.94, 4.56, 35.58], [2.57, 2.77, 34.08], [1.96, 4.54, 32.53], [4.41, 2.43, 53.9], [5.03, 0.65, 52.37], [4.41, 2.43, 50.84], [5.65, 3.85, 47.82], [6.27, 2.07, 46.29], [5.65, 3.85, 44.76], [6.27, 2.07, 41.69], [4.42, 2.43, 40.16], [6.27, 2.07, 38.63], [4.42, 2.42, 35.61], [5.04, 0.65, 34.08], [4.42, 2.42, 32.57], [6.88, 0.29, 53.9], [3.18, 5.99, 52.37], [6.88, 0.29, 50.84], [-0.52, 1.72, 47.82], [-4.22, 7.42, 46.29], [-0.52, 1.72, 44.76], [-4.22, 7.42, 41.69], [6.89, 0.29, 40.16], [-4.22, 7.42, 38.63], [6.9, 0.29, 35.59], [3.18, 5.99, 34.06], [6.89, 0.3, 32.54], [1.33, 1.36, 53.9], [-2.38, 7.06, 52.37], [1.33, 1.36, 50.84], [2.57, 2.78, 47.82], [3.18, 1.0, 46.29], [2.57, 2.78, 44.76], [3.18, 1.0, 41.69], [1.33, 1.36, 40.16], [3.18, 1.0, 38.63], [1.33, 1.35, 35.59], [-2.37, 7.06, 34.06], [1.34, 1.35, 32.54]], "largest_force_eV_per_A": 0.028}, "notes_on_the_results": {"warnings": ["Alone, the slab of GaSb carries a field, by which its bare levels were moved 0.12 eV.", "Alone, the slab of GaSb has states deep in its gap, as a face that isn't fully reconstructed does. Its bare levels, the dipole and the work may therefore be far from a real surface's, and so may the line-up where the crystals hardly bond.", "The joined cell has next to no gap in r²SCAN, so the offsets depend on how the states there are filled."]}, "run_times": ["structure search with the learned potential PET-MAD and D3 (140 atoms): 304 s on 16 vCPUs (AMD EPYC).", "r²SCAN+rVV10 potentials and edges of a bulk crystal in our DFT code, 2 runs (2 to 3 atoms): 4 to 9 s each on 16 vCPUs (AMD EPYC).", "HSE06 band edges of a bulk crystal in our DFT code, 2 runs (2 to 3 atoms): 8 to 17 s each on 16 vCPUs (AMD EPYC).", "r²SCAN+rVV10 relaxation of a slab in our DFT code, 5 runs (56 to 140 atoms): 57 to 327 s each on 16 vCPUs (AMD EPYC, Intel Xeon).", "r²SCAN+rVV10 single point of a slab in our DFT code, 5 runs (56 to 140 atoms): 53 to 402 s each on 16 vCPUs (AMD EPYC, Intel Xeon)."]}